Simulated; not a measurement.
{"film": "amorphous InGaZnO₄ of low density (5.24 g/cm³)", "defect": "an added N₂ molecule", "series": "N₂ molecules in amorphous InGaZnO₄ of low density (5.24 g/cm³), from site to site", "method": "Plane-wave PAW DFT in our DFT code, at the one k-point (¼, ¼, ¼) and at the film's own fixed lattice. r²SCAN found the structures, with the middle of a smooth cutoff at 330 eV in the searches and then at 540 eV. HSE06, DD-PBE0 and HISS are single points at those structures, at 510 eV. DD-PBE0 has 1/ε∞ = 0.307 of exact exchange, by the film's calculated ε∞, and HISS is a double range-separated hybrid. An even number of electrons was relaxed without spin, and then tested for a lower magnetic state in r²SCAN, but not in the hybrids. \"HSE06, relaxed\" is no single point, but has each structure converged again in HSE06. At each charge DFT relaxed starting structures about the site. Where a first round of those gave a form of the wanted sort, with an even number of electrons, a learned potential proposed more. The lowest form of that sort was taken, which needn't be the lowest in the cell. Where hops were searched, it then settled, step by step, into any lower minimum that it reaches with its charge kept, either over less than 0.2 eV or, if that minimum is no hop away, by a way no higher than its lowest hop. The film wasn't annealed about it. Only whole, neutral N₂ was searched. The first starts lay within about 3.5 Å of the chosen O, and were followed wherever they relaxed to. No dispersion correction was added, which would lower a molecule's energy in the film. Its turning and rattling are treated as harmonic vibrations, which is crude in a wide void. A hop moves the defect by over 1.5 Å, or changes which anions are bonded to each other. It keeps its charge all the way, and in r²SCAN has a barrier back of at least 0.15 eV. Ways on which the charge leaves for a band weren't aimed at, and don't count. A hop may only cross the void that it's in, and leaving that can take several times as much, so the lowest doesn't show how mobile it is. It starts beside its cell's widest void, so the barriers to leaving that are probably higher than those between narrower places. A hop's barrier is r²SCAN's highest saddle over the start, with no zero-point energy or correction for images. Where it has several, those within 0.1 eV of that one were tested too, and some lower ones, as where its prefactor is large. Its rate adds the waiting time over any of them that lengthens the wait by a quarter or more in some method. An untested one may still be the slowest. A rate is along that one way, and counts no time in any minimum but the start. A hop's end may fall further. A single hop may be undone, so these aren't the activation energies of diffusion. Climbing-image nudged elastic bands (NEBs) ran towards the likeliest neighbouring minima. A saddle was sought at each hump, and any that converged was relaxed down both sides, until saddles, or NEBs with no hump, joined the two ends, or a few rounds had run. The lowest hops found are given, with each sort of end in turn. Rates are from harmonic transition-state theory with quantum modes and no thermal expansion, times Skodje and Truhlar's tunnelling factor for a parabolic barrier. A prefactor is one saddle's rate divided by exp(−barrier/kT), so it includes the zero-point energy, which the barrier leaves out. Every method's rate has r²SCAN's prefactor, in which any other mode within 15 cm⁻¹ of zero counts as 15. The modes are the whole cell's, at the lower cutoff. Structures and charges are r²SCAN's. A way that was still unjoined after a few rounds of NEBs was dropped, unless those put it under every joined hop, in which case more were run. In, Ga and Zn count as bonded to O, F or N within 2.65, 2.35 and 2.5 Å, and to Cl within 0.35 more. Two anions are bonded within 2.1 Å, or 2.3 with Cl. A metal's count of O leaves out an added O₂. Its bond to O is broken or made if it passes that length by 0.15 Å on both sides.", "film's_making": "The film is modelled by 8 cubic, periodic and stoichiometric cells of 168 atoms, with no surface and no hydrogen of their own. A learned potential cooled each from a melt, at 10 K/ps from 1,900 to 700 K, in a swollen box that it then released, which left it less dense, with wider voids. r²SCAN relaxed the cells to zero pressure, though a cube keeps a shear stress of about 1 GPa, and aged them: it put a vacancy (neutral, and +2) or a proton at each O, or a hydride beside each metal atom, relaxed, undid that and relaxed again, and kept any form that was over 0.04 eV lower with no O–O or metal–metal bond. A wider search can still find lower ones. A sputtered or ALD film isn't made so, and its structure may differ.", "known_errors": "At 14 sites of seven such defects in two compositions, r²SCAN's search was repeated with about twice the starts and paths. Two, of F and Cl in an O's place, found lower starts and hadn't ended. Of the others' 14 lowest barriers, eight stayed within 0.05 eV, and six fell, by 3 to 23%, so a lower hop is often missed. Converged again in cells four times as large, in r²SCAN at the lower cutoff, 13 barriers moved by 0.06 eV (root mean square; 4% of their mean), and one of them by about 20%. Another, which moves 26 atoms, didn't converge there. At the same structures, 94 r²SCAN barriers, none of them O₂'s, differed in VASP by 0.05 eV (root mean square; 4% of their mean), and the oxide ion's by 9%. Against the RPA at the same structures, 131 barriers of F, Cl, N₂ and the oxide ion differed by 8% in r²SCAN, 4% in HSE06, 5% in DD-PBE0 and 14% in HISS (root mean squares, over their mean of 1.3 eV). These defects' prefactors weren't tested, and nor was the harmonic approximation.", "lab_check": "We know of no measured barrier or rate that is surely this defect's, so these values are unchecked.", "cell": {"atoms": "In24 Ga24 Zn24 O96", "side_Å": 13.47, "film's_density_g/cm³": 5.24}, "site": "cell 3, site 123, an O that was chosen beside its cell's widest void", "charges": [{"charge": "0", "start": {"it_is": "an N₂ molecule", "bonds": ["N–N at 1.093 Å"], "its_anions": [{"atom": "N", "its_metals_(and_how_many_O_each_has)": "none", "Bader_charge_e": 0.01}, {"atom": "N", "its_metals_(and_how_many_O_each_has)": "none", "Bader_charge_e": -0.04}]}, "search": "12 relaxations at neighbouring places, 2 NEBs and 1 saddles, some of which may be the same", "hops": [{"hop": "N₂ moves to another place", "its_move_Å": 4.35, "saddles_on_the_way": 1, "film's_change": {"furthest_move": "N by 4.69 Å", "move_over_0.5_Å": "2 N"}, "saddle": {"its_unstable_mode_moves_most": "N", "bonds": ["N–N at 1.094 Å"], "its_anions": [{"atom": "N", "its_metals_(and_how_many_O_each_has)": "none", "Bader_charge_e": -0.03}, {"atom": "N", "its_metals_(and_how_many_O_each_has)": "none", "Bader_charge_e": 0.01}], "atoms_within_3.5_Å_of_the_moving_N_xyz": "N 0.00 0.00 0.00; N -0.26 -1.03 -0.25; Zn -0.48 0.56 -2.81; O 1.14 -1.76 2.05; O -2.18 -0.05 -2.24; O -0.01 2.29 -2.36; Zn 2.80 -0.65 1.66; O -3.28 0.48 0.71; O -1.22 0.16 3.25; O 2.24 0.62 -2.62", "imaginary_wavenumber_cm⁻¹": 52}, "end": {"it_is": "an N₂ molecule", "bonds": ["N–N at 1.093 Å"], "its_anions": [{"atom": "N", "its_metals_(and_how_many_O_each_has)": "none", "Bader_charge_e": -0.01}, {"atom": "N", "its_metals_(and_how_many_O_each_has)": "none", "Bader_charge_e": -0.04}]}, "end_over_the_start_eV": {"r²SCAN": 0.06, "HSE06": 0.15, "DD-PBE0": 0.15, "HISS": 0.15, "HSE06, relaxed": 0.16}, "barrier_eV": {"r²SCAN": 0.22, "HSE06": 0.27, "DD-PBE0": 0.26, "HISS": 0.23}, "barrier's_range_across_methods": {"eV": 0.05, "percent_of_their_mean": 22}, "zero-point_change_eV": 0.01, "rates": {"100 °C": {"prefactor_THz": 1.7, "log10_of_the_rate_per_second": {"r²SCAN": 9.3, "HSE06": 8.6, "DD-PBE0": 8.8, "HISS": 9.1}, "range_in_decades": 0.7}, "250 °C": {"prefactor_THz": 1.8, "log10_of_the_rate_per_second": {"r²SCAN": 10.2, "HSE06": 9.6, "DD-PBE0": 9.8, "HISS": 10.0}, "range_in_decades": 0.5}, "400 °C": {"prefactor_THz": 1.8, "log10_of_the_rate_per_second": {"r²SCAN": 10.6, "HSE06": 10.2, "DD-PBE0": 10.3, "HISS": 10.5}, "range_in_decades": 0.4}}, "notes": ["At the saddle, a run in relaxed HSE06 failed."]}]}], "note_on_the_runs": "A run of rough relaxations has up to four, with the time of all and the steps of the longest.", "run_times": ["rough r²SCAN relaxations of a search, in our DFT code, 3 runs (170 atoms): 920 to 1,944 s each on 4 vCPUs (AMD EPYC, Intel Xeon).", "rough r²SCAN bands, with their saddles and descents, in our DFT code, 2 runs (170 atoms): 205 to 2,021 s each on 4 vCPUs (AMD EPYC).", "r²SCAN saddle search and single point, in our DFT code (170 atoms): 1,107 s on 8 vCPUs (Intel Xeon).", "single points in HSE06, DD-PBE0, HISS, with the search for lower states, in our DFT code, 2 runs (170 atoms): 46 to 53 s each on one H100.", "r²SCAN relaxation and single point, in our DFT code (170 atoms): 859 s on 8 vCPUs (Intel Xeon).", "HSE06 relaxation and single point, in our DFT code (170 atoms): 24 s on one H100.", "the whole cell's rough r²SCAN force constants, by finite differences, in our DFT code, 2 runs (170 atoms): 230 to 267 s each on one H100."]}